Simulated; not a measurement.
{"series": "Adsorption of the compounds MCl5 on GaN(0001), with NH₂ on three in four of the top Ga atoms and NH₃ on the rest", "what_changes": "the central atom M", "about": "These values are gathered from the members' own records, and the series may have further members that aren't given here. A pair of members is compared in the methods that have both. The methods disagree on it if two put it in opposite orders, each by more than any stated margin, and it's otherwise too close to tell if one is within that margin. Signs are counted likewise. A percentage is null where the mean size is within the margin. Agreement between methods doesn't show that they're right.", "quantities": [{"quantity": "adsorption energy, in eV", "methods_and_checks": ["Plane-wave PAW DFT, with one adsorbate in a periodic slab's cell. A learned potential proposed the poses, r²SCAN+rVV10 relaxed the best, and the other functionals took its lowest structure, which they relaxed again on metals and left as it was elsewhere, so another form may be lower in them. Each value is for the lowest structure found in which the adsorbate stays whole, counted from the clean slab and the free adsorbate, and is negative for binding. A member that reacted in every start, or in effect in its lowest structure, is missing. Reactions weren't searched for and no barrier was calculated, so a member with no remark on a lower product may be only metastable too. Members can also differ in their cell, as each one's coverage shows, and unlike surfaces in their slab's thickness and in how fully they're ended."], "members": [{"member": "MoCl5", "note": "1.0 per nm²; Mo bonded to the surface's N at 1.98 Å, hydrogen-bonded, with 1 N–H bond of the slab opened; its class is unchecked against measurements", "r²SCAN+rVV10": -0.89, "rev-vdW-DF2": -0.66, "RPBE-D3": -0.73, "HSE06-D3": -1.18, "ωB97M-V": -0.89}, {"member": "TaCl5", "note": "1.0 per nm²; Ta bonded to the surface's N at 2.59 Å, hydrogen-bonded; its class is unchecked against measurements", "r²SCAN+rVV10": -0.7, "rev-vdW-DF2": -0.5, "RPBE-D3": -0.67, "HSE06-D3": -0.82, "ωB97M-V": -0.76}, {"member": "WCl5", "note": "1.0 per nm²; W bonded to the surface's N at 1.99 Å, hydrogen-bonded, with 1 N–H bond of the slab opened; its class is unchecked against measurements", "r²SCAN+rVV10": -1.0, "rev-vdW-DF2": -0.76, "RPBE-D3": -0.9, "HSE06-D3": -1.31, "ωB97M-V": -1.01}], "agreement": {"margin": 0.05, "all methods": {"on_each_member's_sign": {"agree": 3, "disagree": 0}, "on_each_pair's_order": {"agree": 3, "disagree": 0}}, "rev-vdW-DF2 against r²SCAN+rVV10": {"on_each_member's_sign": {"agree": 3, "disagree": 0}, "on_each_pair's_order": {"agree": 3, "disagree": 0}, "mean_difference": 0.223, "mean_absolute_difference_as_percent_of_the_mean_size": 25.9, "mean_absolute_difference_in_changes_between_members_as_percent_of_their_mean_size": 13.3}, "RPBE-D3 against r²SCAN+rVV10": {"on_each_member's_sign": {"agree": 3, "disagree": 0}, "on_each_pair's_order": {"agree": 3, "disagree": 0}, "mean_difference": 0.0967, "mean_absolute_difference_as_percent_of_the_mean_size": 11.2, "mean_absolute_difference_in_changes_between_members_as_percent_of_their_mean_size": 43.3}, "HSE06-D3 against r²SCAN+rVV10": {"on_each_member's_sign": {"agree": 3, "disagree": 0}, "on_each_pair's_order": {"agree": 3, "disagree": 0}, "mean_difference": -0.24, "mean_absolute_difference_as_percent_of_the_mean_size": 27.8, "mean_absolute_difference_in_changes_between_members_as_percent_of_their_mean_size": 63.3}, "ωB97M-V against r²SCAN+rVV10": {"on_each_member's_sign": {"agree": 3, "disagree": 0}, "on_each_pair's_order": {"agree": 3, "disagree": 0}, "mean_difference": -0.0233, "mean_absolute_difference_as_percent_of_the_mean_size": 2.7, "mean_absolute_difference_in_changes_between_members_as_percent_of_their_mean_size": 20.0}}}]}